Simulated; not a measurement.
{"material": "F-43m BAs(100) on P2₁2₁2₁ Tl₂S₅(001)", "family": "junctions of semiconductors and insulators", "design": {"substrate": "Tl2S5", "film": "BAs", "fit": 1}, "method": "Our DFT code. r²SCAN+rVV10 with PAW at 480 eV and a dipole correction, on two stoichiometric slabs that meet at one interface, in vacuum. A metal's slab is about 12 Å thick, and another's about 18 to 22 Å, or less in the densest crystals. The learned potential PET-MAD, with D3, thins the strained film, relaxes each slab's far face, and searches the placings of a few stored endings. It moves a magnetic metal, and some other magnets, only as a whole, and those thin as a usual metal does. For up to three pairs of endings, DFT then relaxes up to 6 Å on each side of the interface, with the rest of the film rigid, and the same atoms of each slab alone. The values are those of the pair with the highest work of separation less the cost of its two cuts, which is the potential's less what the bare slabs gain in DFT. Band edges are the unstrained bulk crystals' in HSE06, plus spin–orbit shifts from r²SCAN in VASP where an element is as heavy as Cu (in a magnet, only with Se, Br, Te or I). They are lined up by the atoms' potentials in each slab's middle, and followed to the interface along any field there. Where a metal's carriers enter r²SCAN's own bands, they are read just behind the relaxed atoms. The crystals were relaxed once beforehand in VASP's r²SCAN+rVV10, and PET-MAD ranked their faces.", "check_against_measurements": {"summary": "The valence offsets were compared with published measurements on 103 pairs, whatever face was measured, and the conduction offsets on 40, many of them derived from measured gaps. They were 0.91 and 0.93 eV off (root mean square). Half of the valence offsets were within 0.38 eV, but 19 missed by over 1 eV, and the worst by 3.9 eV. Sorted afterwards, those with a face that is said to be made neutral by a partly filled plane, or with a warning of a field, did no better than predicting no change, and those with a gap of over 6 eV were about 1.2 eV off. The work and the dipole are unchecked. About a fifth of the library was added after this comparison: most of its magnets, ordered alloys and semimetals, every crystal of over 24 atoms, and those with Pr, Nd or a noble gas.", "properties": {"valence offset": {"bar": "missed, with a mean error in a change of 0.92 eV, against a bar of 0.35 and 1.76 for predicting no change", "least_change_taken_as_resolved": "0.95 eV"}, "conduction offset": {"bar": "missed, with a mean error in a change of 0.70 eV, against a bar of 0.35 and 1.42 for predicting no change", "least_change_taken_as_resolved": "0.95 eV"}}}, "known_limit": "Our DFT code often warns that a k-mesh, which is shifted off Γ, lacks the crystal's symmetry. For 107 bulk crystals with that warning, the HSE06 gaps were within 0.1 eV of VASP's. Its effect on the slabs is untested.", "no_result": "The band edges of bulk Tl₂S₅ couldn't be calculated, so no DFT was run on the interface. The electrons did not reach self-consistency.", "run_times": ["r²SCAN+rVV10 potentials and edges of a bulk crystal in our DFT code, 2 runs (2 to 28 atoms): 4 to 10 s each on 16 vCPUs (AMD EPYC).", "HSE06 band edges of a bulk crystal in our DFT code (28 atoms): 12 s on 60 vCPUs (AMD EPYC).", "HSE06 band edges of a bulk crystal in our DFT code (2 atoms): 8 s on 16 vCPUs (Intel Xeon).", "structure search with the learned potential PET-MAD and D3 (122 atoms): 471 s on 16 vCPUs (AMD EPYC)."]}